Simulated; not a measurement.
{"series": "Adsorption of N2O on Si(111)", "what_changes": "how the surface is ended", "about": "These values are gathered from the members' own records, and the series may have further members that aren't given here. A pair of members is compared in the methods that have both. The methods disagree on it if two put it in opposite orders, each by more than any stated margin, and it's otherwise too close to tell if one is within that margin. Signs are counted likewise. A percentage is null where the mean size is within the margin. Agreement between methods doesn't show that they're right.", "quantities": [{"quantity": "adsorption energy, in eV", "methods_and_checks": ["Plane-wave PAW DFT, with one adsorbate in a periodic slab's cell. A learned potential proposed the poses, r²SCAN+rVV10 relaxed the best, and the other functionals took its lowest structure, which they relaxed again on metals and left as it was elsewhere, so another form may be lower in them. Each value is for the lowest structure found in which the adsorbate stays whole, counted from the clean slab and the free adsorbate, and is negative for binding. A member that reacted in every start, or in effect in its lowest structure, is missing. Reactions weren't searched for and no barrier was calculated, so a member with no remark on a lower product may be only metastable too. Members can also differ in their cell, as each one's coverage shows, and unlike surfaces in their slab's thickness and in how fully they're ended."], "members": [{"member": "Si(111), with one CH₃ on each top Si atom", "note": "0.9 per nm²; no bond to the surface; the search also met a lower product of a reaction, at -0.43 eV in r²SCAN+rVV10; its class is unchecked against measurements", "r²SCAN+rVV10": -0.16, "rev-vdW-DF2": -0.13, "RPBE-D3": -0.14, "HSE06-D3": -0.14, "ωB97M-V": -0.16}, {"member": "Si(111), with one Cl on each top Si atom", "note": "0.9 per nm²; no bond to the surface; its class is unchecked against measurements", "r²SCAN+rVV10": -0.15, "rev-vdW-DF2": -0.12, "RPBE-D3": -0.12, "HSE06-D3": -0.13, "ωB97M-V": -0.15}, {"member": "Si(111), with one H on each top Si atom", "note": "0.9 per nm²; no bond to the surface; the search also met a lower product of a reaction, at -3.70 eV in r²SCAN+rVV10; its class is unchecked against measurements", "r²SCAN+rVV10": -0.14, "rev-vdW-DF2": -0.13, "RPBE-D3": -0.13, "HSE06-D3": -0.16, "ωB97M-V": -0.16}], "agreement": {"margin": 0.05, "all methods": {"on_each_member's_sign": {"agree": 3, "disagree": 0}, "on_each_pair's_order": {"agree": 0, "disagree": 0, "too_close_to_tell": 3}}, "rev-vdW-DF2 against r²SCAN+rVV10": {"on_each_member's_sign": {"agree": 3, "disagree": 0}, "on_each_pair's_order": {"agree": 0, "disagree": 0, "too_close_to_tell": 3}, "mean_difference": 0.0233, "mean_absolute_difference_as_percent_of_the_mean_size": 15.6, "mean_absolute_difference_in_changes_between_members_as_percent_of_their_mean_size": null}, "RPBE-D3 against r²SCAN+rVV10": {"on_each_member's_sign": {"agree": 3, "disagree": 0}, "on_each_pair's_order": {"agree": 0, "disagree": 0, "too_close_to_tell": 3}, "mean_difference": 0.02, "mean_absolute_difference_as_percent_of_the_mean_size": 13.3, "mean_absolute_difference_in_changes_between_members_as_percent_of_their_mean_size": null}, "HSE06-D3 against r²SCAN+rVV10": {"on_each_member's_sign": {"agree": 3, "disagree": 0}, "on_each_pair's_order": {"agree": 0, "disagree": 0, "too_close_to_tell": 3}, "mean_difference": 0.00667, "mean_absolute_difference_as_percent_of_the_mean_size": 13.3, "mean_absolute_difference_in_changes_between_members_as_percent_of_their_mean_size": null}, "ωB97M-V against r²SCAN+rVV10": {"on_each_member's_sign": {"agree": 3, "disagree": 0}, "on_each_pair's_order": {"agree": 0, "disagree": 0, "too_close_to_tell": 3}, "mean_difference": -0.00667, "mean_absolute_difference_as_percent_of_the_mean_size": 4.4, "mean_absolute_difference_in_changes_between_members_as_percent_of_their_mean_size": null}}}]}